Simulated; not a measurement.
{"formula": "Ra4SiI4", "space_group": "C2/m", "property": "orbital make-up of the electronic states", "method": {"name": "r²SCAN+rVV10, with Löwdin's projections of the states", "program": "our DFT code", "known_error": "In our tests on 61 crystals, our DFT code and VASP agreed within 0.05 eV on a centre and 1 point on a share nine times in ten, but another choice of orbitals often changes a share by 10 to 60% of itself, and typically moves a centre by 0.1 eV, or by 0.3 for an early metal's d and 0.7 for a metal's p."}, "notes": ["Our DFT code projects the states on free atoms' orbitals, made orthogonal by Löwdin's method, and our own script averages over energy, so counts and shares are approximate.", "A shell's centre is the mean energy of the middle 80% of its filled states, over all its element's atoms, and its marks are the means around their 10% and 90% points. Its count includes its share of the bonds, so a formally empty shell has one too.", "Energies are from the valence-band top, and states are counted down to −17 eV. A shell may have gaps between its marks, so its centre is a mean and needn't be a level. Weight in a distant band can pull a mark far out, and the centre too.", "The shares of the highest filled and the lowest empty state are means over any states that are degenerate with them. Those within 0.3 eV can differ, since a flatter band nearby can outweigh that state.", "The rest of the states lies in shells that aren't named, such as most elements' outer s, or in no orbital, as between the atoms. Most metals' empty p shells aren't projected on, so their neighbours' counts and shares take in part of that weight.", "The empty d shell of Ra is projected on for the shares, and not for the counts.", "The d shell of Ra is wide enough to take in part of the neighbours' states, so its weight in the filled states can be too high.", "These states are calculated without spin–orbit coupling, which would split I 5p.", "The remaining notes are on the crystal's structure and ground state.", "Nearly all the compounds of Ra from which the hull is built are copies of like elements' compounds, so a missing competing phase is likelier than usual."], "caution": "The crystal's structure or ground state is in some doubt; see the notes after the results.", "values": {"filled_shells": {"Si 3p": {"electrons_per_atom": 4.4, "centre_eV": -0.42, "lower_mark_eV": -1.5, "upper_mark_eV": -0.1}, "I 5p": {"electrons_per_atom": 5.7, "centre_eV": -4.22, "lower_mark_eV": -4.9, "upper_mark_eV": -3.4}}, "shares_within_0.3_eV_of_the_valence_band_top_percent": {"Si 3p": 58, "Ra 6d": 34, "I 5p": 1, "the rest": 7}, "shares_within_0.3_eV_of_the_conduction_band_bottom_percent": {"Ra 6d": 90, "I 5p": 2, "Si 3p": 1, "the rest": 7}, "shares_of_the_highest_filled_state_percent": {"Si 3p": 66, "Ra 6d": 28, "I 5p": 1, "the rest": 6}, "shares_of_the_lowest_empty_state_percent": {"Ra 6d": 91, "I 5p": 1, "the rest": 8}}, "structure": {"cell": {"a": 17.637, "b": 5.249, "c": 9.787, "beta": 109.13}, "sites": [["Ra", "4i", 0.1637, 0, 0.2804], ["Ra", "4i", 0.4241, 0, 0.1477], ["Si", "2a", 0, 0, 0], ["I", "4i", 0.2309, 0, 0.8281], ["I", "4i", 0.3876, 0, 0.5186]], "relaxed_in": "r²SCAN+rVV10", "starting_structure": "a guess, made by putting other elements into another crystal's structure, with its cell estimated from like compounds, by learned potentials and a fit to DFT's volumes"}, "ground_state": {"method": "r²SCAN+rVV10", "program": "our DFT code", "energy_above_hull_meV_per_atom": 20, "magnetic_order": "none"}, "notes_on_the_results": {"notes": ["The remaining notes are on the crystal's structure and ground state.", "The crystal's relaxation moved far from the starting structure.", "At its size, the gap in r²SCAN+rVV10 is typically 20 to 40% too narrow, by our tests, and can be under half the real one."]}, "run_times": {"this_property": ["Our DFT code, r²SCAN+rVV10 single point with density of states, 2 runs (9 atoms, 144 k-points, 726-point k-mesh for the density of states): 84 s to 1.8 min each on 16 vCPUs (Intel Xeon).", "Of these, the runs added for the analysis of the shells (methods run: r²SCAN+rVV10) used 29 vCPU-minutes.", "Of these, the runs added for the analysis of the band edges (methods run: r²SCAN+rVV10) used 22 vCPU-minutes.", "A calculation may also rest on runs that weren't added for it."]}}